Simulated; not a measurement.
{"material": "amorphous Si₉₂Ti₈ oxynitride with 26% N", "family": "silicate, aluminate and oxynitride glasses", "design": {"Al": 0, "Mg": 0, "Sr": 0, "La": 0, "Y": 0, "Sc": 0, "Ta": 0, "Ti": 8, "nitrogen": 26}, "nominal_atomic_percent": {"Si": 33.21, "Ti": 2.89, "O": 47.28, "N": 16.61}, "method": "One small cell of this glass, which a learned potential quenched from the melt. r²SCAN in the DFT code relaxed the atoms without spin, in a cell whose volume the potential had set, and HSE06 was run on the result. A gap lies between a cell's highest filled and lowest empty levels at Γ, so tail and defect states count. The formation energy is from the elements' crystals and O₂ and N₂ molecules, with no correction. The quench is many orders of magnitude faster than any real melt's, and the glass has no hydrogen or pores, so a deposited film may be denser or lighter. This composition may crystallise, unmix or lose nitrogen when it is really melted.", "check_against_measurements": "None of these values has been checked against measurements.", "atoms_in_the_cell": {"N": 14, "O": 39, "Si": 28, "Ti": 2}, "shows_crystalline_order": false, "formation_energy_ev_per_atom": -2.332, "r2scan_gap_ev": 1.014, "hse06_gap_ev": 2.104, "relaxation": {"converged": true, "steps": 8, "energy_change_ev": -0.198, "largest_force_left_ev_per_angstrom": 0.016}, "structure_from_the_learned_potential": {"cubic_cell_side_angstrom": 10.375, "positions_angstrom": {"N": [[3.787, 3.314, 6.484], [4.645, 4.575, 1.388], [1.488, 2.417, 8.356], [7.028, 3.601, 2.509], [5.605, 10.185, 1.46], [1.882, 8.974, 1.829], [5.667, 2.285, 0.332], [7.97, 1.53, 0.871], [4.348, 1.223, 7.825], [9.647, 2.32, 3.082], [9.84, 5.325, 1.822], [6.638, 0.064, 9.11], [0.811, 4.351, 9.798], [8.733, 4.844, 4.387]], "O": [[0.298, 1.744, 0.553], [7.243, 8.565, 2.738], [0.897, 7.788, 7.708], [2.905, 5.545, 5.313], [7.486, 4.078, 10.072], [9.411, 7.636, 3.434], [0.962, 1.35, 5.503], [9.995, 9.596, 6.472], [1.468, 3.504, 4.361], [1.469, 9.351, 4.494], [2.818, 2.601, 0.493], [4.28, 3.814, 9.094], [7.517, 5.243, 7.486], [2.363, 8.888, 9.587], [3.717, 10.219, 3.454], [8.677, 8.619, 8.433], [8.501, 10.05, 4.459], [6.391, 2.61, 7.741], [4.951, 6.292, 9.515], [2.143, 9.977, 7.031], [9.135, 5.9, 9.476], [9.469, 10.067, 2.077], [1.564, 1.098, 2.994], [6.08, 0.482, 4.06], [6.18, 7.939, 7.965], [5.023, 5.744, 6.813], [0.635, 6.011, 4.343], [6.9, 0.336, 6.49], [0.699, 4.682, 6.652], [7.766, 2.304, 4.892], [5.295, 7.263, 1.645], [0.615, 7.168, 0.117], [7.086, 8.318, 0.129], [5.094, 4.521, 4.304], [9.211, 7.01, 6.367], [4.665, 2.268, 2.861], [9.298, 3.708, 7.99], [2.959, 6.685, 0.717], [3.579, 7.728, 7.599]], "Si": [[7.159, 8.795, 8.956], [6.092, 0.946, 7.754], [4.792, 2.961, 7.82], [9.744, 8.217, 7.31], [7.36, 0.715, 4.98], [10.317, 5.698, 0.282], [1.36, 2.72, 10.157], [2.155, 9.918, 3.078], [4.934, 6.886, 7.992], [1.456, 4.923, 5.143], [8.255, 4.726, 8.84], [4.987, 0.64, 2.906], [7.144, 3.038, 0.884], [2.284, 8.573, 8.027], [4.476, 6.192, 0.721], [0.766, 2.106, 3.937], [6.458, 0.776, 0.301], [0.566, 3.861, 8.145], [6.241, 8.563, 1.5], [9.716, 6.01, 3.312], [4.272, 4.782, 5.714], [4.293, 3.276, 0.271], [5.323, 3.801, 2.855], [1.951, 7.986, 0.573], [8.303, 3.312, 3.672], [8.722, 9.067, 3.155], [9.495, 1.289, 1.627], [0.978, 10.085, 5.81]], "Ti": [[2.711, 1.724, 7.055], [8.893, 5.259, 6.24]]}}, "structure_relaxed_by_dft": {"cubic_cell_side_angstrom": 10.375, "positions_angstrom": {"N": [[3.815, 3.314, 6.47], [4.665, 4.583, 1.376], [1.498, 2.433, 8.383], [7.03, 3.578, 2.529], [5.574, 10.19, 1.426], [1.946, 8.908, 1.867], [5.684, 2.296, 0.319], [7.976, 1.52, 0.87], [4.303, 1.217, 7.876], [9.634, 2.303, 3.1], [9.796, 5.361, 1.822], [6.631, 0.061, 9.091], [0.786, 4.368, 9.806], [8.747, 4.842, 4.425]], "O": [[0.296, 1.772, 0.574], [7.236, 8.584, 2.715], [0.906, 7.776, 7.737], [2.914, 5.538, 5.268], [7.541, 4.058, 10.089], [9.402, 7.655, 3.479], [0.967, 1.319, 5.521], [10.002, 9.539, 6.444], [1.459, 3.474, 4.359], [1.516, 9.324, 4.515], [2.82, 2.615, 0.497], [4.27, 3.835, 9.107], [7.475, 5.212, 7.495], [2.385, 8.891, 9.604], [3.74, 10.248, 3.486], [8.683, 8.622, 8.427], [8.477, 10.072, 4.453], [6.342, 2.584, 7.76], [5.0, 6.315, 9.505], [2.137, 9.976, 7.055], [9.115, 5.933, 9.469], [9.469, 10.054, 2.079], [1.552, 1.062, 3.002], [6.125, 0.601, 3.962], [6.193, 7.941, 7.935], [4.999, 5.736, 6.806], [0.66, 6.006, 4.296], [6.793, 0.338, 6.443], [0.73, 4.677, 6.631], [7.79, 2.327, 4.958], [5.276, 7.277, 1.635], [0.604, 7.187, 0.126], [7.077, 8.326, 0.114], [5.11, 4.511, 4.304], [9.238, 6.947, 6.413], [4.616, 2.3, 2.807], [9.316, 3.795, 7.929], [2.957, 6.643, 0.649], [3.589, 7.73, 7.608]], "Si": [[7.158, 8.785, 8.944], [6.067, 0.938, 7.755], [4.755, 2.977, 7.84], [9.761, 8.189, 7.319], [7.344, 0.745, 4.961], [10.285, 5.733, 0.29], [1.359, 2.738, 10.171], [2.188, 9.884, 3.087], [4.944, 6.889, 7.981], [1.46, 4.915, 5.102], [8.24, 4.747, 8.846], [4.973, 0.676, 2.861], [7.155, 3.027, 0.892], [2.291, 8.569, 8.055], [4.485, 6.205, 0.703], [0.76, 2.071, 3.947], [6.458, 0.774, 0.301], [0.592, 3.891, 8.146], [6.225, 8.571, 1.484], [9.706, 6.03, 3.314], [4.266, 4.775, 5.694], [4.298, 3.277, 0.278], [5.325, 3.805, 2.842], [1.962, 7.965, 0.578], [8.303, 3.309, 3.706], [8.707, 9.072, 3.161], [9.496, 1.269, 1.639], [0.994, 10.057, 5.81]], "Ti": [[2.71, 1.695, 7.092], [8.91, 5.205, 6.286]]}}, "run_times": ["a learned potential's quench at 7 K/ps in LAMMPS, 4 melts to a run, 4 runs (396 to 399 atoms): 3,130 to 5,425 s each on 4 vCPUs (AMD EPYC, Intel Xeon).", "a learned potential's quench of 6 small cells in LAMMPS (83 atoms): 300 s on 4 vCPUs (AMD EPYC).", "r²SCAN relaxation, 6 runs (78 to 83 atoms): 28 to 103 s each on 16 vCPUs (AMD EPYC, Intel Xeon).", "r²SCAN single point, 6 runs (78 to 83 atoms): 6 to 8 s each on 16 vCPUs (AMD EPYC).", "HSE06 single point, 6 runs (78 to 83 atoms): 13 to 22 s each on 16 vCPUs (AMD EPYC, Intel Xeon)."]}